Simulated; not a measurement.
{"material": "I4mm BaSrTi₂O₆(100) [perovskite (110)] on F-43m InSb(110)", "family": "junctions of semiconductors and insulators", "design": {"substrate": "InSb", "film": "BaSrTi2O6", "fit": 1}, "method": "One abrupt interface between two stoichiometric slabs in vacuum, at 0 K, with the film strained to the substrate. Indices are on the axes of each space group's standard setting. Each crystal was relaxed beforehand in r²SCAN+rVV10 in VASP. The learned potential PET-MAD ranked its faces and endings, and with D3 chose the arrangement, and but for magnetic metals and some other magnets set the film's thinning and inner displacements and each slab's far face, which DFT holds as they are. r²SCAN+rVV10 in our DFT code (PAW, 480 eV, dipole correction) relaxed up to 6 Å on each side of the interface, and the same atoms of each slab alone, for up to three pairs of endings. The values are those of the pair with the highest work of separation less the cost of its two cuts, which is the potential's less what the bare slabs gain in DFT. Band edges are those of the unstrained bulk crystals in HSE06, plus any spin–orbit shift from r²SCAN in VASP, lined up by the atoms' potentials in each slab's middle, and followed to the interface along any field there.", "check_against_measurements": {"summary": "The valence offsets were compared with published measurements on 103 pairs, whatever face was measured, and the conduction offsets on 40, many of them derived from measured gaps. They were 0.91 and 0.93 eV off (root mean square). Half of the valence offsets were within 0.38 eV, but 19 missed by over 1 eV, and the worst by 3.9 eV. Sorted afterwards, those with a face that is said to be made neutral by a partly filled plane, or with a warning of a field, did no better than predicting no change, and those with a gap of over 6 eV were about 1.2 eV off. The work and the dipole are unchecked. About a fifth of the library was added after this comparison: most of its magnets, ordered alloys and semimetals, every crystal of over 24 atoms, and those with Pr, Nd or a noble gas.", "properties": {"valence offset": {"bar": "missed, with a mean error in a change of 0.92 eV, against a bar of 0.35 and 1.76 for predicting no change", "least_change_taken_as_resolved": "0.95 eV"}, "conduction offset": {"bar": "missed, with a mean error in a change of 0.70 eV, against a bar of 0.35 and 1.42 for predicting no change", "least_change_taken_as_resolved": "0.95 eV"}}}, "known_limit": "Our DFT code often warns that a k-mesh, which is shifted off Γ, lacks the crystal's symmetry. For 107 bulk crystals with that warning, the HSE06 gaps were within 0.1 eV of VASP's. Its effect on the slabs is untested.", "warnings": ["BaSrTi₂O₆ is a small ordered cell, which stands for a crystal whose mixed atoms are usually disordered. Its gap and band edges may differ from a random one's by a few tenths of an eV.", "Nothing tests how far the two crystals would react in time, or whether this interface could be grown. Other faces, endings or oxygen contents can give very different values."], "caution": "Some of these results are doubtful; see the notes after them.", "substrate": {"formula": "InSb", "space_group": "F-43m", "lattice_lengths_A": [6.528, 6.528, 6.528], "face": "(110)", "cells_in_the_ending": 1, "outer_planes_before_relaxing": "InSb, InSb at 2.3 Å", "on_the_relaxed_bare_face": "each element's outermost atom lies at a depth of 0.0 Å for Sb and 0.8 Å for In", "hse06_gap_eV": 0.09, "r2scan_rvv10_gap_without_spin_orbit_coupling_eV": 0.09, "spin_orbit_coupling_included": true, "bare_ionisation_energy_eV": 4.59, "bare_electron_affinity_eV": 4.5}, "film": {"formula": "BaSrTi2O6", "space_group": "I4mm", "lattice_lengths_A": [5.577, 5.577, 7.928], "face": "(100)", "cells_in_the_ending": 1, "outer_planes_before_relaxing": "O₂, BaSrTi₂O₂ at 1.4 Å, O₄ at 2.8 Å (the cut goes through a plane of O₄, and leaves it partly filled, with O₂)", "on_the_relaxed_bare_face": "each element's outermost atom lies at a depth of 0.0 Å for O, 0.9 Å for Ba, 1.1 Å for Sr and 1.2 Å for Ti", "note": "The lattice lengths are the unstrained crystal's, and the bare levels the strained film's.", "hse06_gap_eV": 3.31, "r2scan_rvv10_gap_without_spin_orbit_coupling_eV": 2.23, "spin_orbit_coupling_included": true, "bare_ionisation_energy_eV": 6.99, "bare_electron_affinity_eV": 3.68}, "fit": "2 cells of BaSrTi₂O₆(100) on 3 of InSb(110), with [001] along [1-1-2], in 90.4 Å² and 200 atoms; the film is strained by +1.4% and +0.8% in the plane and +0.0% along its normal", "values": {"valence_offset_eV": -3.3, "conduction_offset_eV": -0.08, "work_of_separation_J_per_m2": 0.63, "shortest_distance_across_A": 2.17, "interface_dipole_eV": -0.9, "alignment": "between types I and II, as the two conduction edges are nearly level"}, "standard_errors": {"valence_offset_eV": 0.2, "conduction_offset_eV": 0.2, "interface_dipole_eV": 0.2}, "definitions": {"valence_offset_eV": "The film's valence edge less the substrate's.", "conduction_offset_eV": "The film's conduction edge less the substrate's.", "work_of_separation_J_per_m2": "The energy to part the interface into two relaxed slabs, with the film still strained.", "shortest_distance_across_A": "The shortest distance between an atom of the substrate and one of the film.", "interface_dipole_eV": "How far joining raises the film's levels against the substrate's, from where a common vacuum level puts them.", "standard_errors": "Rough allowances for tied endings, a field in a slab, charge in r²SCAN's bands or a semimetal's gap on the k-mesh. They aren't statistical, and leave out the method's own error."}, "search": ["the learned potential PET-MAD, with D3's dispersion, relaxed 32 placings, and has a work of separation of 0.66 J/m² for this one", "InSb ends, before relaxing and in one cell of its face, in InSb, InSb at 2.3 Å", "BaSrTi₂O₆ ends, before relaxing and in one cell of its face, in O₂, BaSrTi₂O₂ at 1.4 Å, O₄ at 2.8 Å (the cut goes through a plane of O₄, and leaves it partly filled, with O₂)", "BaSrTi₂O₆'s indices are on its ordered cell's axes, and its (100) is the (110) face of its parent perovskite"], "other_endings": [], "bonding": "shortest distance across 2.17 Å (O–In, the film's atom first); contacts within 1.17 times their covalent radii and 0.7 Å of both atoms' shortest: O–In 3.3 per nm² at 2.17–2.24 Å, Ti–Sb 2.2 per nm² at 3.07–3.26 Å, Ba–Sb 2.2 per nm² at 3.26–3.96 Å, Sr–Sb 1.1 per nm² at 3.61 Å", "structure": {"cell_A": [[4.616, 6.528, 0.0], [-9.231, 6.528, 0.0], [0.0, 0.0, 56.0]], "symbols": "In Sb In Sb In Sb In Sb In Sb In Sb In Sb In Sb In Sb In Sb In Sb In Sb In Sb In Sb In Sb In Sb In Sb In Sb In Sb In Sb In Sb In Sb In Sb In Sb In Sb In Sb In Sb In Sb In Sb In Sb O O Ba Sr Ti Ti O O O O O O Ba Sr Ti Ti O O O O O O Ba Sr Ti Ti O O O O O O Ba Sr Ti Ti O O O O O O Ba Sr Ti Ti O O O O O O Ba Sr Ti Ti O O O O O O Ba Sr Ti Ti O O O O O O Ba Sr Ti Ti O O O O O O Ba Sr Ti Ti O O O O O O Ba Sr Ti Ti O O O O O O Ba Sr Ti Ti O O O O O O Ba Sr Ti Ti O O O O O O Ba Sr Ti Ti O O O O O O Ba Sr Ti Ti O O O O", "substrate_atoms": 60, "positions_from_the_learned_potential_A": [[-2.31, 10.26, 7.91], [-4.62, 11.63, 7.09], [-4.61, 6.47, 9.59], [-2.3, 8.11, 9.68], [-2.31, 9.79, 11.96], [-4.62, 11.42, 11.96], [-4.62, 6.53, 14.27], [-2.31, 8.16, 14.27], [-2.31, 9.79, 16.57], [-4.62, 11.42, 16.57], [-4.62, 6.53, 18.88], [-2.31, 8.16, 18.88], [-2.31, 9.79, 21.19], [-4.62, 11.42, 21.19], [-4.62, 6.53, 23.5], [-2.31, 8.16, 23.5], [-2.32, 9.85, 25.78], [-4.72, 11.26, 25.66], [-4.51, 6.71, 27.88], [-2.41, 8.58, 28.29], [2.3, 3.73, 7.91], [0.0, 5.1, 7.09], [-4.61, 13.0, 9.59], [-6.92, 8.11, 9.68], [2.31, 3.26, 11.96], [-0.0, 4.9, 11.96], [0.0, 0.0, 14.27], [-6.92, 8.16, 14.27], [-6.92, 9.79, 16.57], [-0.0, 4.9, 16.57], [0.0, 0.0, 18.88], [-6.92, 8.16, 18.88], [2.31, 3.26, 21.19], [-0.0, 4.9, 21.19], [0.0, 0.0, 23.5], [-6.92, 8.16, 23.5], [2.18, 3.11, 25.98], [0.05, 5.03, 25.91], [-4.66, 12.85, 27.93], [-6.97, 7.98, 28.32], [-2.31, 3.73, 7.91], [-4.62, 5.1, 7.09], [0.01, 6.47, 9.59], [2.31, 8.11, 9.68], [-2.31, 3.26, 11.96], [-4.62, 4.9, 11.96], [0.0, 6.53, 14.27], [-2.31, 1.63, 14.27], [-2.31, 3.26, 16.57], [-4.62, 4.9, 16.57], [0.0, 6.53, 18.88], [2.31, 8.16, 18.88], [-2.31, 3.26, 21.19], [-4.62, 4.9, 21.19], [0.0, 6.53, 23.5], [-2.31, 1.63, 23.5], [-2.18, 3.4, 25.64], [-4.56, 4.87, 25.76], [-0.02, 7.2, 27.87], [-2.1, 1.71, 27.76], [2.15, 5.97, 48.89], [-6.7, 7.6, 48.91], [-2.22, 1.88, 47.98], [0.02, 5.15, 47.75], [-7.82, 8.24, 47.73], [3.27, 5.26, 47.75], [0.07, 0.26, 47.83], [2.46, 3.51, 47.74], [-6.97, 7.59, 46.26], [-0.03, 2.85, 46.6], [2.52, 5.92, 46.25], [-4.36, 10.78, 46.53], [2.36, 3.49, 44.99], [0.04, 0.19, 45.01], [1.13, 6.76, 45.05], [-1.11, 3.41, 45.03], [0.12, 5.17, 45.04], [-2.13, 1.88, 45.03], [2.46, 5.95, 43.63], [-4.48, 10.84, 43.65], [-6.77, 7.58, 43.64], [0.14, 2.68, 43.62], [-2.26, 1.86, 42.24], [0.01, 5.12, 42.24], [1.13, 1.86, 42.24], [3.44, 5.13, 42.24], [0.14, 0.25, 42.24], [2.46, 3.51, 42.24], [-6.77, 7.58, 40.84], [0.14, 2.68, 40.86], [2.46, 5.95, 40.85], [-4.48, 10.84, 40.83], [2.36, 3.5, 39.45], [0.01, 0.22, 39.45], [1.13, 6.76, 39.45], [-1.17, 3.49, 39.45], [0.14, 5.15, 39.45], [-2.15, 1.88, 39.45], [2.46, 5.95, 38.05], [-4.48, 10.84, 38.07], [-6.77, 7.58, 38.06], [0.14, 2.68, 38.04], [-2.26, 1.86, 36.66], [0.01, 5.12, 36.66], [1.13, 1.86, 36.66], [3.44, 5.13, 36.66], [0.14, 0.25, 36.66], [2.46, 3.51, 36.66], [-6.84, 7.58, 35.2], [0.1, 2.72, 35.34], [2.47, 5.95, 35.22], [-4.47, 10.82, 35.21], [2.4, 3.48, 33.91], [0.06, 0.26, 33.85], [1.18, 6.73, 33.94], [-1.15, 3.45, 33.88], [0.14, 5.19, 33.91], [-2.18, 1.89, 33.88], [2.32, 6.03, 32.33], [-4.48, 10.86, 32.42], [-6.61, 7.52, 32.37], [0.2, 2.69, 32.7], [-2.26, 1.86, 31.06], [0.08, 5.1, 31.28], [1.01, 2.05, 31.07], [-5.66, 11.56, 31.2], [0.14, 0.41, 31.26], [2.45, 3.56, 31.15], [-0.07, 2.98, 30.1], [-4.89, 11.48, 29.57], [-2.46, 9.23, 48.89], [-2.08, 4.34, 48.91], [-6.83, 5.14, 47.98], [-4.6, 8.42, 47.75], [-3.2, 4.97, 47.73], [-1.35, 8.52, 47.75], [-4.54, 3.53, 47.83], [-2.15, 6.77, 47.74], [-2.36, 4.33, 46.26], [-4.65, 6.11, 46.6], [-2.1, 9.19, 46.25], [0.25, 7.51, 46.53], [-2.26, 6.75, 44.99], [-4.57, 3.45, 45.01], [-3.49, 10.02, 45.05], [-5.73, 6.68, 45.03], [-4.5, 8.44, 45.04], [-6.75, 5.14, 45.03], [-2.15, 9.21, 43.63], [0.14, 7.58, 43.65], [-2.15, 4.31, 43.64], [-4.48, 5.94, 43.62], [-6.87, 5.13, 42.24], [-4.6, 8.38, 42.24], [-3.48, 5.12, 42.24], [-1.17, 8.39, 42.24], [-4.47, 3.52, 42.24], [-2.15, 6.77, 42.24], [-2.15, 4.31, 40.84], [-4.48, 5.94, 40.86], [-2.15, 9.21, 40.85], [0.14, 7.57, 40.83], [-2.26, 6.76, 39.45], [-4.6, 3.48, 39.45], [-3.48, 10.02, 39.45], [-5.79, 6.76, 39.45], [-4.47, 8.41, 39.45], [-6.77, 5.14, 39.45], [-2.15, 9.21, 38.05], [0.14, 7.58, 38.07], [-2.15, 4.31, 38.06], [-4.48, 5.94, 38.04], [-6.87, 5.13, 36.66], [-4.6, 8.38, 36.66], [-3.48, 5.12, 36.66], [-1.17, 8.39, 36.66], [-4.47, 3.52, 36.66], [-2.15, 6.77, 36.66], [-2.2, 4.32, 35.22], [-4.51, 5.96, 35.32], [-2.14, 9.21, 35.2], [0.15, 7.56, 35.3], [-2.26, 6.73, 33.94], [-4.6, 3.47, 33.9], [-3.4, 9.97, 33.86], [-5.83, 6.74, 33.84], [-4.46, 8.43, 33.85], [-6.81, 5.14, 33.82], [-2.3, 9.25, 32.28], [0.02, 7.66, 32.64], [-2.09, 4.26, 32.37], [-4.48, 5.84, 32.61], [-6.92, 5.12, 30.83], [-4.54, 8.31, 31.18], [-3.57, 5.12, 31.25], [-1.0, 8.15, 31.18], [-4.48, 3.48, 31.14], [-2.21, 6.72, 31.2], [-4.46, 5.94, 29.88], [0.16, 7.23, 30.04]], "relaxed_positions_A": [[-2.31, 10.26, 7.91], [-4.62, 11.63, 7.09], [-4.61, 6.47, 9.59], [-2.3, 8.11, 9.68], [-2.31, 9.79, 11.96], [-4.62, 11.42, 11.96], [-4.62, 6.53, 14.27], [-2.31, 8.16, 14.27], [-2.31, 9.79, 16.57], [-4.62, 11.42, 16.57], [-4.62, 6.53, 18.88], [-2.31, 8.16, 18.88], [-2.31, 9.79, 21.19], [-4.62, 11.42, 21.19], [-4.62, 6.53, 23.5], [-2.31, 8.16, 23.5], [-2.32, 9.87, 25.76], [-4.73, 11.27, 25.67], [-4.51, 6.73, 27.88], [-2.41, 8.62, 28.27], [2.3, 3.73, 7.91], [0.0, 5.1, 7.09], [-4.61, 13.0, 9.59], [-6.92, 8.11, 9.68], [2.31, 3.26, 11.96], [0.0, 4.9, 11.96], [0.0, 0.0, 14.27], [-6.92, 8.16, 14.27], [-6.92, 9.79, 16.57], [0.0, 4.9, 16.57], [0.0, 0.0, 18.88], [-6.92, 8.16, 18.88], [2.31, 3.26, 21.19], [0.0, 4.9, 21.19], [0.0, 0.0, 23.5], [-6.92, 8.16, 23.5], [2.17, 3.11, 25.96], [0.05, 5.03, 25.92], [-4.72, 12.88, 27.93], [-7.0, 7.98, 28.32], [-2.31, 3.73, 7.91], [-4.62, 5.1, 7.09], [0.01, 6.47, 9.59], [2.31, 8.11, 9.68], [-2.31, 3.26, 11.96], [-4.62, 4.9, 11.96], [0.0, 6.53, 14.27], [-2.31, 1.63, 14.27], [-2.31, 3.26, 16.57], [-4.62, 4.9, 16.57], [0.0, 6.53, 18.88], [2.31, 8.16, 18.88], [-2.31, 3.26, 21.19], [-4.62, 4.9, 21.19], [0.0, 6.53, 23.5], [-2.31, 1.63, 23.5], [-2.17, 3.39, 25.61], [-4.56, 4.88, 25.78], [-0.01, 7.23, 27.82], [-2.11, 1.83, 27.85], [2.16, 5.96, 48.9], [-6.69, 7.59, 48.91], [-2.21, 1.87, 47.98], [0.03, 5.15, 47.75], [-7.81, 8.23, 47.73], [3.28, 5.25, 47.75], [0.08, 0.26, 47.83], [2.47, 3.5, 47.75], [-6.96, 7.59, 46.26], [-0.02, 2.84, 46.6], [2.53, 5.92, 46.25], [-4.35, 10.77, 46.53], [2.37, 3.48, 45.0], [0.06, 0.19, 45.01], [1.14, 6.75, 45.05], [-1.1, 3.41, 45.04], [0.13, 5.17, 45.04], [-2.12, 1.87, 45.03], [2.47, 5.94, 43.63], [-4.46, 10.83, 43.66], [-6.76, 7.57, 43.65], [0.15, 2.67, 43.62], [-2.25, 1.86, 42.25], [0.02, 5.11, 42.25], [1.14, 1.86, 42.25], [3.45, 5.12, 42.25], [0.16, 0.25, 42.24], [2.48, 3.51, 42.24], [-6.76, 7.57, 40.84], [0.15, 2.67, 40.87], [2.47, 5.94, 40.86], [-4.47, 10.83, 40.83], [2.37, 3.49, 39.46], [0.02, 0.22, 39.46], [1.14, 6.75, 39.46], [-1.16, 3.49, 39.46], [0.16, 5.15, 39.45], [-2.14, 1.87, 39.45], [2.47, 5.94, 38.05], [-4.46, 10.83, 38.08], [-6.76, 7.57, 38.07], [0.15, 2.67, 38.04], [-2.25, 1.86, 36.67], [0.02, 5.11, 36.67], [1.14, 1.86, 36.67], [3.45, 5.12, 36.67], [0.16, 0.25, 36.66], [2.48, 3.51, 36.66], [-6.83, 7.58, 35.22], [0.11, 2.72, 35.36], [2.47, 5.95, 35.25], [-4.47, 10.84, 35.23], [2.41, 3.48, 33.91], [0.07, 0.25, 33.87], [1.19, 6.72, 33.94], [-1.14, 3.45, 33.89], [0.14, 5.19, 33.93], [-2.17, 1.89, 33.91], [2.31, 6.03, 32.37], [-4.48, 10.86, 32.43], [-6.62, 7.52, 32.38], [0.2, 2.68, 32.72], [-2.25, 1.87, 31.12], [0.09, 5.08, 31.27], [1.03, 2.04, 31.08], [-5.65, 11.59, 31.21], [0.12, 0.39, 31.28], [2.43, 3.59, 31.18], [-0.05, 2.97, 30.12], [-4.88, 11.47, 29.59], [-2.45, 9.22, 48.9], [-2.07, 4.33, 48.91], [-6.82, 5.13, 47.98], [-4.58, 8.41, 47.75], [-3.19, 4.97, 47.73], [-1.34, 8.52, 47.75], [-4.53, 3.52, 47.83], [-2.14, 6.76, 47.75], [-2.35, 4.32, 46.26], [-4.64, 6.11, 46.6], [-2.09, 9.18, 46.25], [0.27, 7.51, 46.53], [-2.24, 6.75, 45.0], [-4.56, 3.45, 45.01], [-3.48, 10.02, 45.05], [-5.72, 6.67, 45.04], [-4.48, 8.43, 45.04], [-6.74, 5.13, 45.03], [-2.14, 9.2, 43.63], [0.15, 7.57, 43.66], [-2.14, 4.31, 43.65], [-4.47, 5.94, 43.62], [-6.86, 5.12, 42.25], [-4.59, 8.38, 42.25], [-3.47, 5.12, 42.25], [-1.16, 8.38, 42.25], [-4.46, 3.51, 42.24], [-2.14, 6.77, 42.24], [-2.14, 4.31, 40.84], [-4.46, 5.94, 40.87], [-2.14, 9.2, 40.86], [0.15, 7.57, 40.83], [-2.25, 6.75, 39.46], [-4.59, 3.48, 39.46], [-3.47, 10.02, 39.46], [-5.78, 6.75, 39.46], [-4.46, 8.41, 39.45], [-6.76, 5.14, 39.45], [-2.14, 9.2, 38.05], [0.15, 7.57, 38.08], [-2.14, 4.31, 38.07], [-4.47, 5.94, 38.04], [-6.86, 5.12, 36.67], [-4.59, 8.38, 36.67], [-3.47, 5.12, 36.67], [-1.16, 8.38, 36.67], [-4.46, 3.51, 36.66], [-2.14, 6.77, 36.66], [-2.19, 4.33, 35.25], [-4.5, 5.96, 35.33], [-2.14, 9.21, 35.22], [0.15, 7.56, 35.32], [-2.24, 6.73, 33.93], [-4.59, 3.47, 33.9], [-3.38, 9.96, 33.85], [-5.82, 6.73, 33.85], [-4.47, 8.42, 33.87], [-6.81, 5.14, 33.84], [-2.32, 9.26, 32.34], [0.03, 7.67, 32.66], [-2.09, 4.26, 32.4], [-4.47, 5.84, 32.62], [-6.91, 5.11, 30.83], [-4.54, 8.32, 31.18], [-3.57, 5.14, 31.24], [-0.97, 8.14, 31.16], [-4.49, 3.48, 31.16], [-2.2, 6.72, 31.22], [-4.47, 5.97, 29.91], [0.15, 7.23, 30.06]], "largest_force_eV_per_A": 0.028}, "notes_on_the_results": {"warnings": ["r²SCAN inverts InSb's bands, at least with spin–orbit coupling, so its shifts are those of its p and s levels at Γ, which were told apart once beforehand. Its edges are less sure for that.", "BaSrTi₂O₆'s bare levels, and so the dipole, are those of its partly filled plane, and may be far from a real surface's. So may the line-up, where the crystals hardly bond.", "In r²SCAN's narrower gaps the two crystals' bands overlap, so charge that passes between them may make the offsets too small."]}, "run_times": ["structure search with the learned potential PET-MAD and D3 (200 atoms): 625 s on 16 vCPUs (AMD EPYC).", "r²SCAN+rVV10 potentials and edges of a bulk crystal in our DFT code, 2 runs (2 to 10 atoms): 5 to 10 s each on 16 vCPUs (AMD EPYC).", "HSE06 band edges of a bulk crystal in our DFT code, 2 runs (2 to 10 atoms): 6 to 11 s each on 16 vCPUs (AMD EPYC).", "r²SCAN+rVV10 relaxation of a slab in our DFT code, 3 runs (60 to 200 atoms): 70 to 604 s each on 16 vCPUs (AMD EPYC, Intel Xeon).", "r²SCAN+rVV10 single point of a slab in our DFT code, 3 runs (60 to 200 atoms): 51 to 315 s each on 16 vCPUs (AMD EPYC)."]}